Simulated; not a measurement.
{"formula": "Na3MgIr2O6", "space_group": "C2/m", "property": "effective masses", "method": {"name": "r²SCAN without spin–orbit coupling or phonons, as the bare bands' conductivity masses, averaged over each edge's carriers at 300 K", "program": "The DFT code and BoltzTraP2 26.3.1"}, "notes": ["A carrier's mass is the harmonic mean over directions.", "The distance to the next band is the least at one k-point, among the states within 0.1 eV of the edge.", "The masses are averaged over magnetic domains.", "Spin–orbit coupling on its heavy atoms can change the masses markedly.", "The moments are held in their order, which a real crystal may have lost at 300 K. Another order, even of nearly the same energy, can halve or double a heavy mass.", "Values are capped at 50 mₑ. A heavier mass is only rough, and the interpolation's noise can make it far too light.", "The remaining notes are on the crystal's structure and ground state.", "With spin–orbit coupling a gap in r²SCAN is usually too narrow, so it needn't be nearer the real one than the gap without.", "r²SCAN can choose the wrong magnetic order, or give one to a crystal that really has none."], "caution": "Some of these results are doubtful; see the notes after them.", "values": {"electron_mass_mₑ": 35, "electron_masses_by_direction_mₑ": {"along b": 23, "along [10−1]": 38, "along [101]": "over 50"}, "electron_density_of_states_mass_mₑ": 16, "effective_density_of_conduction_states_at_300_K_per_cm3": 1.6e+21, "distance_to_the_next_conduction_band_of_its_spin_eV": 1.79, "hole_mass_mₑ": 13, "hole_masses_by_direction_mₑ": {"along b": 8.2, "at 10° from a": 11, "at 10° from the normal to the ab plane": 42}, "hole_density_of_states_mass_mₑ": 20, "effective_density_of_valence_states_at_300_K_per_cm3": 2.2e+21, "distance_to_the_next_valence_band_of_its_spin_eV": 0.0}, "structure": {"cell": {"a": 5.469, "b": 9.002, "c": 5.512, "beta": 108.24}, "sites": [["Na", "2a", 0, 0, 0], ["Na", "4g", 0, 0.331, 0], ["Mg", "2d", 0, 0.5, 0.5], ["Ir", "4h", 0, 0.1614, 0.5], ["O", "4i", 0.2442, 0, 0.7155], ["O", "8j", 0.2318, 0.3288, 0.6977]], "relaxed_in": "r²SCAN", "starting_structure": "a guess, made by putting other elements into another crystal's structure, and relaxing or resizing it with learned potentials"}, "ground_state": {"method": "r²SCAN", "program": "dft", "energy_above_hull_meV_per_atom": 0, "magnetic_order": "antiferromagnetic", "kind_of_order_is_decided_in_this_method": false}, "notes_on_the_results": {"notes": ["Electrons: 22.7 mₑ along b, 37.8 along [10−1] and 66 along [101], with a harmonic mean of 35.0. Their density-of-states mass, with all bands and valleys, is 16.2 mₑ. At the edge's own wavevector, the next band of its spin lies 2.24 eV higher. Among the states within 0.1 eV of the edge, that vertical distance falls to about 1.79 eV.", "The gap of these bands, 0.64 eV, is well under HSE06's, 1.58, so their edges may be other states than the real ones, or have other shapes.", "The magnetic cell is twice as large as the crystal's primitive cell. That folds the bands, so the next band can be the same one, brought from another wavevector.", "The remaining notes are on the crystal's structure and ground state.", "The magnetic order is undecided, since the lowest states are too close to rank with confidence.", "The gap depends on the order: in r²SCAN and on the same k-points, another state, with a net moment of 1.0 μB per formula unit, has a gap that is 0.20 eV narrower.", "Where a spin is spread over several atoms, as here, the gap in r²SCAN was typically about half of HSE06's in our tests."], "on_the_method": {"known_error": "We have no test on magnets or on bands as narrow as its electrons' and holes', whose masses depend strongly on the functional, and whose real carriers often hop as small polarons."}}, "run_times": {"this_property": ["r²SCAN single point with band energies, 6 runs (24 atoms, 144 k-points, spin-polarised): from 18 s (bands at 1 k-point) to 1.7 min (bands at 320 k-points) on 16 vCPUs, summing to 5.9 min.", "BoltzTraP2, band interpolation and Boltzmann transport (24 atoms, 14 bands, 657 irreducible k-points): 11 s on 4 vCPUs (Intel Xeon).", "Together these used 95 vCPU-minutes."]}}